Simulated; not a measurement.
{"series": "Adsorption of compounds of Co on a free monolayer of MoS₂", "what_changes": "the ligands", "about": "These values are gathered from the members' own records, and the series may have further members that aren't given here. A pair of members is compared in the methods that have both. The methods disagree on it if two put it in opposite orders, each by more than any stated margin, and it's otherwise too close to tell if one is within that margin. Signs are counted likewise. A percentage is null where the mean size is within the margin. Agreement between methods doesn't show that they're right.", "quantities": [{"quantity": "adsorption energy, in eV", "methods_and_checks": ["Plane-wave PAW DFT, with one adsorbate in a periodic slab's cell. A learned potential proposed the poses, r²SCAN+rVV10 relaxed the best, and the other functionals took its lowest structure, which they relaxed again on metals and left as it was elsewhere, so another form may be lower in them. Each value is for the lowest structure found in which the adsorbate stays whole, counted from the clean slab and the free adsorbate, and is negative for binding. A member that reacted in every start, or in effect in its lowest structure, is missing. Reactions weren't searched for and no barrier was calculated, so a member with no remark on a lower product may be only metastable too. Members can also differ in their cell, as each one's coverage shows, and unlike surfaces in their slab's thickness and in how fully they're ended."], "members": [{"member": "Co(CO)3(NO)", "note": "0.7 per nm²; no bond to the surface; its class is unchecked against measurements", "r²SCAN+rVV10": -0.4, "rev-vdW-DF2": -0.35, "RPBE-D3": -0.41, "HSE06-D3": -0.56, "ωB97M-V": -0.46}, {"member": "CoCp(CO)2", "note": "0.7 per nm²; no bond to the surface; its class is unchecked against measurements", "r²SCAN+rVV10": -0.53, "rev-vdW-DF2": -0.49, "RPBE-D3": -0.56, "HSE06-D3": -0.72, "ωB97M-V": -0.61}, {"member": "CoCp2", "note": "0.7 per nm²; no bond to the surface; its class is unchecked against measurements; its own record has a doubt", "r²SCAN+rVV10": -0.71, "rev-vdW-DF2": -0.74, "RPBE-D3": -0.77, "HSE06-D3": -0.66}], "agreement": {"margin": 0.05, "all methods": {"on_each_member's_sign": {"agree": 3, "disagree": 0}, "on_each_pair's_order": {"agree": 2, "disagree": 1}}, "rev-vdW-DF2 against r²SCAN+rVV10": {"on_each_member's_sign": {"agree": 3, "disagree": 0}, "on_each_pair's_order": {"agree": 3, "disagree": 0}, "mean_difference": 0.02, "mean_absolute_difference_as_percent_of_the_mean_size": 7.3, "mean_absolute_difference_in_changes_between_members_as_percent_of_their_mean_size": 25.8}, "RPBE-D3 against r²SCAN+rVV10": {"on_each_member's_sign": {"agree": 3, "disagree": 0}, "on_each_pair's_order": {"agree": 3, "disagree": 0}, "mean_difference": -0.0333, "mean_absolute_difference_as_percent_of_the_mean_size": 6.1, "mean_absolute_difference_in_changes_between_members_as_percent_of_their_mean_size": 16.1}, "HSE06-D3 against r²SCAN+rVV10": {"on_each_member's_sign": {"agree": 3, "disagree": 0}, "on_each_pair's_order": {"agree": 2, "disagree": 1}, "mean_difference": -0.1, "mean_absolute_difference_as_percent_of_the_mean_size": 24.4, "mean_absolute_difference_in_changes_between_members_as_percent_of_their_mean_size": 77.4}, "ωB97M-V against r²SCAN+rVV10": {"on_each_member's_sign": {"agree": 2, "disagree": 0}, "on_each_pair's_order": {"agree": 1, "disagree": 0}, "mean_difference": -0.07, "mean_absolute_difference_as_percent_of_the_mean_size": 15.1, "mean_absolute_difference_in_changes_between_members_as_percent_of_their_mean_size": 15.4}}}]}